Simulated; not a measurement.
{"series": "Single impacts of Kr at 25 eV on a free sheet of graphene, along the normal", "what_changes": "the aim", "about": "These values are gathered from the members' own records, and the series may have further members that aren't given here. A pair of members is compared in the methods that have both. The methods disagree on it if two put it in opposite orders, each by more than any stated margin, and it's otherwise too close to tell if one is within that margin. Signs are counted likewise. A percentage is null where the mean size is within the margin. Agreement between methods doesn't show that they're right.", "quantities": [{"quantity": "the share of its energy that the projectile takes away, in %", "methods_and_checks": ["Each value is from one trajectory of a neutral atom into a slab at rest, by Born–Oppenheimer dynamics in VASP in the functional that is named. In r²SCAN this method passed our check against measured scattering and trapping of noble gases on graphite, which doesn't test damage or sputtering. The periodic cells are small, which can change what leaves and the damage. Such cells were tested against much larger ones with Ar, on a learned potential. Where either cell lost an atom off its top, both lost as many in about 70%. The counts of broken bonds differed by 28% of their mean. Bonds are judged by distance."], "members": [{"member": "a point 0.1 Å from the highest C atom", "note": "In r²SCAN: The Kr is reflected, and keeps 1.10 eV (4.4% of its energy). Nothing else leaves within 282 fs. No bond is left broken or new.", "r²SCAN": 4.4}, {"member": "point 1 of an evenly scattered sequence", "note": "In r²SCAN: The Kr is reflected, and keeps 0.93 eV (3.7% of its energy). Nothing else leaves within 262 fs. No bond is left broken or new.", "r²SCAN": 3.7}]}, {"quantity": "the projectile's greatest depth beneath the host's highest atom, in Å", "methods_and_checks": ["Each value is from one trajectory of a neutral atom into a slab at rest, by Born–Oppenheimer dynamics in VASP in the functional that is named. In r²SCAN this method passed our check against measured scattering and trapping of noble gases on graphite, which doesn't test damage or sputtering."], "members": [{"member": "a point 0.1 Å from the highest C atom", "r²SCAN": -0.67}, {"member": "point 1 of an evenly scattered sequence", "r²SCAN": -0.77}]}, {"quantity": "the greatest kinetic energy of any of the slab's atoms, in eV", "methods_and_checks": ["Each value is from one trajectory of a neutral atom into a slab at rest, by Born–Oppenheimer dynamics in VASP in the functional that is named. In r²SCAN this method passed our check against measured scattering and trapping of noble gases on graphite, which doesn't test damage or sputtering."], "members": [{"member": "a point 0.1 Å from the highest C atom", "r²SCAN": 2.52}, {"member": "point 1 of an evenly scattered sequence", "r²SCAN": 2.14}]}, {"quantity": "the potential energy at the step with the greatest force on the projectile, in eV", "methods_and_checks": ["Single points in VASP on structures from one r²SCAN trajectory for each member, counted from the slab at rest and the projectile far away. All the methods share those structures, and what an impact leaves is partly chance, so their agreement doesn't make a jump between members a trend. No such energy has been checked against a measurement."], "members": [{"member": "a point 0.1 Å from the highest C atom", "r²SCAN": 10.29, "r²SCAN+rVV10": 10.1, "PBEsol": 9.42, "RPBE": 10.5}, {"member": "point 1 of an evenly scattered sequence", "r²SCAN": 11.47, "r²SCAN+rVV10": 11.28, "PBEsol": 10.52, "RPBE": 11.66}], "agreement": {"margin": 0.2, "all methods": {"on_each_member's_sign": {"agree": 2, "disagree": 0}, "on_each_pair's_order": {"agree": 1, "disagree": 0}}, "r²SCAN+rVV10 against r²SCAN": {"on_each_member's_sign": {"agree": 2, "disagree": 0}, "on_each_pair's_order": {"agree": 1, "disagree": 0}, "mean_difference": -0.19, "mean_absolute_difference_as_percent_of_the_mean_size": 1.7, "mean_absolute_difference_in_changes_between_members_as_percent_of_their_mean_size": 0.0}, "PBEsol against r²SCAN": {"on_each_member's_sign": {"agree": 2, "disagree": 0}, "on_each_pair's_order": {"agree": 1, "disagree": 0}, "mean_difference": -0.91, "mean_absolute_difference_as_percent_of_the_mean_size": 8.4, "mean_absolute_difference_in_changes_between_members_as_percent_of_their_mean_size": 6.8}, "RPBE against r²SCAN": {"on_each_member's_sign": {"agree": 2, "disagree": 0}, "on_each_pair's_order": {"agree": 1, "disagree": 0}, "mean_difference": 0.2, "mean_absolute_difference_as_percent_of_the_mean_size": 1.8, "mean_absolute_difference_in_changes_between_members_as_percent_of_their_mean_size": 1.7}}}]}